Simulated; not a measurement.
{"reaction": "Co(tmeda)Cl2 + Zn(C2H5)2 → Co(tmeda)(C2H5)Cl + Zn(C2H5)Cl", "what": "Exchange of ligands in the gas: Cl on Co changes places with C2H5 on the Zn of Zn(C2H5)2.", "abbreviations": {"tmeda": "tetramethylethylenediamine, C6H16N2"}, "about": "One reaction of two uncharged molecules in the gas. The first is a precursor for atomic layer or chemical vapour deposition, a fragment of one or the product of its earlier exchanges, and the other a co-reactant, etchant, by-product or radical that it may meet. Such reactions run where doses overlap, and are only analogues of those on a surface. The reaction was listed by rule, so the same pair may react faster in another way, and its molecules may never have been made. Each is taken as a monomer, though some, such as BH3 and many of Al's, dimerise. Formulas show which atoms are joined, and no multiple bonds.", "method": {"program": "PySCF 2.15.1, in Gaussian basis sets with density fitting. Elements beyond Kr have scalar-relativistic core potentials, and lighter ones no relativity.", "search": "The learned potential OrbMol-v2 searched each molecule's shapes, conformers and spins. It sought the path from random guesses with the bonds half made, and by drawing the free molecules together, and followed each saddle down on both sides. Isomers of one complex are taken to interconvert freely.", "structures": "The lowest few forms of each molecule and the lowest path's saddles were relaxed in ωB97X-D3(BJ), in def2-TZVP with def2-SVP on C and H. So were that path's intermediates, and the reactants' complex and the deepest one where the potential binds them by over 34 kJ/mol, in one whole spin. That functional also gave the harmonic vibrations (by finite differences), the dipoles, the Mayer bond orders and the Hirshfeld charges, whose free atoms are spherical, spin-restricted Hartree–Fock ones.", "energies": "Single points on those structures in def2-TZVPD, with no counterpoise correction. ωB97M-V is the main method, and each molecule has the spin that is lowest in it. Open shells are unrestricted, and so is a singlet saddle, pair's complex or molecule with a partly filled d shell, where ωB97X-D3(BJ) finds that lower. Those states were tested for stability only in that functional, from which the others start. The d⁰ molecules of Cr, Ru and Os were tested too, unless a doubt says otherwise, but are taken as open shells only where all four functionals prefer that by 8 kJ/mol or more, since exact exchange favours it. Other singlet molecules are restricted and untested. r²SCAN has no exact exchange, and usually puts barriers too low. Spin–orbit coupling is left out, but for the levels of free O, OH and halogen atoms, which are from separate first-order PBE0 runs in our DFT code.", "thermal_terms": "Ideal gases at 1 bar, of rigid rotors with unscaled harmonic vibrations, each in one conformer. The entropy of modes under about 100 cm⁻¹ is damped by Grimme's formula. All the methods share these terms."}, "known_errors": ["Against measurements on small molecules, ωB97M-V missed three of our five marks. Its reaction enthalpies are off by 7 kJ/mol on average (8%) in 27 cases with no transition metal, which passed, and by 20 (24%) in 14 with one, which missed. Its 16 rates of abstraction are off threefold on average, which passed. Its 12 other rates are off twentyfold, and their changes between like cases by 106%, which missed. The worst are its only two of transition metals: Ti(NMe2)4 with NH3 is ten million times too slow, for no known reason, and Fe(CO)4 with H2, which changes spin, 20,000 times too fast. Its 20 activation energies are off by 7 kJ/mol (42%), which missed. In that order CCSD(T), which lacks that Ti case, is off by 6%, 16%, elevenfold, eightfold and 21%. Four more cases have no calculated rate. Nearly all the rates are of silanes and germanes, and none is of Mo, W, Ru, Rh or Ir, nor of an exchange between centres, a silylation, an addition to an oxo or a transfer of O.", "In 47 random cases with a rate, most of them small, a separate search from other random starts gave one over ten times higher in 1 (2%), by 300,000 times, and over ten times lower in 2.", "DFT refines only the potential's lowest saddle for a stage, unless that fails. "], "molecules": {"Co(tmeda)Cl2": {"spin": "quartet", "reacting_bonds": ["Co–Cl 2.21 Å, order 0.85"], "charges_e": ["Co +0.26"], "dipole_D": 8.75, "symmetry_number": 2}, "Zn(C2H5)2": {"spin": "singlet", "reacting_bonds": ["Zn–C 1.96 Å, order 0.97"], "charges_e": ["Zn +0.48"], "dipole_D": 0.13, "symmetry_number": 2}, "Co(tmeda)(C2H5)Cl": {"spin": "quartet", "reacting_bonds": ["Co–C 2.00 Å, order 0.94"], "charges_e": ["Co +0.23"], "dipole_D": 8.07, "symmetry_number": 1}, "Zn(C2H5)Cl": {"spin": "singlet", "reacting_bonds": ["Zn–Cl 2.11 Å, order 1.02"], "charges_e": ["Zn +0.50"], "dipole_D": 2.61, "symmetry_number": 1}}, "reaction_enthalpy_at_298_K_kJ_mol": {"ωB97M-V": 38.7, "PW6B95-D3(BJ)": 39.0, "PBE0-D3(BJ)": 38.0, "r²SCAN-D4": 31.6, "range": "7.4 kJ/mol, 20% of their mean size", "signs": "agree"}, "of_which_zero_point_kJ_mol": -1.9, "reaction_entropy_at_298_K_J_mol_K": -1.4, "ωB97M-V_reaction_free_energy_at_1_bar_kJ_mol": {"100 °C": 39.2, "200 °C": 39.3, "300 °C": 39.4, "400 °C": 39.4}, "paths": [{"whole_spin": "quartet", "tries": 244, "path": "The lowest found, which DFT didn't confirm whole, so it has no rate. A lower one may exist.", "stages": [{"no_saddle_in_DFT": "The potential has one between the reactants' complex and the products' complex. Its run crashed, or ran out of time or memory."}], "lowest_complexes_found": [{"what": "the reactants' complex", "enthalpy_over_the_free_reactants_at_298_K_kJ_mol": {"ωB97M-V": -49.2, "PW6B95-D3(BJ)": -50.4, "PBE0-D3(BJ)": -44.4, "r²SCAN-D4": -47.5, "range": "6.0 kJ/mol, 13% of their mean size", "signs": "agree"}, "entropy_at_298_K_J_mol_K": -191.0, "parting": ["Co–Cl 2.22 Å, order 0.80", "Zn–C 1.98 Å, order 0.91"], "forming": ["Co–C 3.42 Å, order 0.04", "Zn–Cl 2.89 Å, order 0.13"], "other_bonds_between_the_two": ["Cl–Zn 2.94 Å, order 0.14"], "charge_on_the_first_reactants_atoms_e": 0.22, "spin_on_them": 2.98}, {"what": "the products' complex", "enthalpy_over_the_free_reactants_at_298_K_kJ_mol": {"ωB97M-V": -44.3, "PW6B95-D3(BJ)": -45.5, "PBE0-D3(BJ)": -41.7, "r²SCAN-D4": -52.0, "range": "10.3 kJ/mol, 22% of their mean size", "signs": "agree"}, "entropy_at_298_K_J_mol_K": -189.0, "parting": ["Co–Cl 3.21 Å, order 0.07", "Zn–C 2.96 Å, order 0.06"], "forming": ["Co–C 2.01 Å, order 0.94", "Zn–Cl 2.22 Å, order 0.78"], "other_bonds_between_the_two": ["Cl–Zn 2.44 Å, order 0.41"], "charge_on_the_first_reactants_atoms_e": 0.08, "spin_on_them": 2.84}]}], "run_times": ["search over shapes, conformers and spins, with the learned potential OrbMol-v2, 2 runs (27 to 33 atoms): 89 to 231 s each on 16 vCPUs (AMD EPYC).", "ωB97X-D3(BJ) relaxations and vibrations, and single points in four functionals, in PySCF, 2 runs (27 to 33 atoms): 9,839 to 12,438 s each on 16 vCPUs (AMD EPYC, Intel Xeon).", "search over shapes, conformers and spins, with the learned potential OrbMol-v2, 2 runs (9 to 15 atoms): 19 to 30 s each on 4 vCPUs (AMD EPYC).", "ωB97X-D3(BJ) relaxations and vibrations, and single points in four functionals, in PySCF (15 atoms): 303 s on 8 vCPUs (AMD EPYC).", "ωB97X-D3(BJ) relaxations and vibrations, and single points in four functionals, in PySCF (9 atoms): 205 s on 4 vCPUs (AMD EPYC).", "search for a reaction's path, with the learned potential OrbMol-v2, 2 runs (42 atoms): 2,464 to 3,757 s each on 16 vCPUs (AMD EPYC).", "a saddle search in PySCF, with no result as it passed its time limit: 60,004 s on 32 vCPUs (Intel Xeon).", "a saddle search in PySCF, with no result as it passed its time limit: 60,004 s on 60 vCPUs (AMD EPYC).", "ωB97X-D3(BJ) relaxation of a complex, its vibrations, and single points in four functionals, in PySCF, 2 runs (42 atoms): 17,165 to 26,522 s each on 32 vCPUs (AMD EPYC)."]}